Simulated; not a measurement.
{"material": "P6₃/mmc V₂AlC(0001) on F-43m NbRuSb(110)", "family": "metals on semiconductors and insulators", "design": {"substrate": "NbRuSb", "film": "V2AlC", "fit": 1}, "method": "One abrupt interface between two stoichiometric slabs in vacuum, at 0 K, with the film strained to the substrate. Indices are on the axes of each space group's standard setting. Each crystal was relaxed beforehand in r²SCAN+rVV10 in VASP. The learned potential PET-MAD ranked its faces and endings, and with D3 chose the arrangement, and but for magnetic metals and some other magnets set the film's thinning and inner displacements and each slab's far face, which DFT holds as they are. r²SCAN+rVV10 in our DFT code (PAW, 480 eV, dipole correction) relaxed up to 6 Å on each side of the interface, and the same atoms of each slab alone, for up to three pairs of endings. The values are those of the pair with the highest work of separation less the cost of its two cuts, which is the potential's less what the bare slabs gain in DFT. Band edges are those of the unstrained bulk crystals in HSE06, plus any spin–orbit shift from r²SCAN in VASP, lined up by the atoms' potentials in each slab's middle, and followed to the interface along any field there.", "check_against_measurements": {"summary": "The barriers were compared with published measurements on 249 pairs, whatever face was measured and with a pair's two barriers related by its measured gap, and were 0.45 eV off for electrons and 0.53 for holes (root mean square), with the largest misses on wide gaps. Their differences between two substrates under one metal beat predicting none, though for electrons only narrowly without the gaps of over 5 eV, but those between two metals on one substrate didn't: they were 0.44 eV off against 0.38, though 70% of those measured at 0.2 eV or more had the right sign. The works were compared with those of 62 pairs, mostly from liquid drops on ceramics or glass and then raised by 28% (the median by which the solid metals' calculated surface energies exceed their liquids' measured surface tensions), and were 0.76 J/m² too high on average, most of all on nitrides, SiC and diamond, and their differences were worse than predicting none (1.04 against 0.54 J/m²). The dipole is unchecked. Where two metals' barriers were calculated to differ by 0.65 eV or more, the measured difference was typically a third of that, so a ranking of metals is the calculation's, and may not hold in real contacts. The 25 electron barriers that were calculated at 0.6 eV or less, with 1.5 eV or more for holes, were 0.5 eV too low on average. About a fifth of the library was added after this comparison: most of its magnets, ordered alloys and semimetals, every crystal of over 24 atoms, and those with Pr, Nd or a noble gas. Eleven electron barriers with those metals, seven of them Cr's, were then 0.77 eV off, or 0.43 without Cr on BN, which was 2.2 eV too low. Three more were stopped unfinished.", "properties": {"electron barrier": {"bar": "missed, with an error in a change of substrate of 0.63 eV, against a bar of 0.40 and 1.31 for predicting no change", "least_change_taken_as_resolved": "0.65 eV"}, "hole barrier": {"bar": "missed, with an error in a change of substrate of 0.80 eV, against a bar of 0.40 and 1.71 for predicting no change", "least_change_taken_as_resolved": "0.8 eV"}}, "failed": {"a barrier's change between two metals on one substrate": "an error of 0.44 eV, against a bar of 0.40 and 0.38 for predicting no change", "work of separation": "an error in a change of 1.04 J/m², against a bar of 0.45 and 0.54 for predicting no change"}}, "known_limit": "Against measurements of liquid metals on crystals with a gap, this method's works of separation did worse than predicting no change. They are those of ideal, clean faces, and can be many times the measured ones, above all on diamond, SiC and nitrides. Our DFT code often warns that a k-mesh, which is shifted off Γ, lacks the crystal's symmetry. For 107 bulk crystals with that warning, the HSE06 gaps were within 0.1 eV of VASP's. Its effect on the slabs is untested.", "warnings": ["Nothing tests how far the two crystals would react in time, or whether this interface could be grown. Other faces, endings or oxygen contents can give very different values."], "caution": "Some of these results are doubtful; see the notes after them.", "substrate": {"formula": "NbRuSb", "space_group": "F-43m", "lattice_lengths_A": [6.15, 6.15, 6.15], "face": "(110)", "cells_in_the_ending": 1, "outer_planes_before_relaxing": "NbRuSb, NbRuSb at 2.2 Å", "on_the_relaxed_bare_face": "each element's outermost atom lies at a depth of 0.0 Å for Sb, 0.4 Å for Nb and 0.4 Å for Ru", "hse06_gap_eV": 0.99, "r2scan_rvv10_gap_without_spin_orbit_coupling_eV": 0.56, "spin_orbit_coupling_included": true, "bare_ionisation_energy_eV": 4.67, "bare_electron_affinity_eV": 3.68}, "film": {"formula": "V2AlC", "space_group": "P6_3/mmc", "lattice_lengths_A": [2.88, 2.88, 13.097], "face": "(0001)", "cells_in_the_ending": 1, "outer_planes_before_relaxing": "V, C at 1.1 Å, V at 2.3 Å", "on_the_relaxed_bare_face": "each element's outermost atom lies at a depth of 0.0 Å for V, 1.0 Å for C and 4.3 Å for Al", "note": "The lattice lengths are the unstrained crystal's, and the bare levels the strained film's.", "bare_work_function_eV": 4.84}, "fit": "11 cells of V₂AlC(0001) on 3 of NbRuSb(110), with [5-4-10] along [1-1-2], in 80.2 Å² and 187 atoms; the film is strained by +4.1% and −2.4% in the plane and −0.5% along its normal", "values": {"electron_barrier_eV": 0.36, "hole_barrier_eV": 0.64, "work_of_separation_J_per_m2": 4.43, "shortest_distance_across_A": 2.51, "interface_dipole_eV": 0.81}, "standard_errors": {}, "definitions": {"electron_barrier_eV": "The substrate's conduction edge less the Fermi level.", "hole_barrier_eV": "The Fermi level less the substrate's valence edge.", "work_of_separation_J_per_m2": "The energy to part the interface into two relaxed slabs, with the film still strained.", "shortest_distance_across_A": "The shortest distance between an atom of the substrate and one of the film.", "interface_dipole_eV": "How far joining raises the film's levels against the substrate's, from where a common vacuum level puts them."}, "search": ["the learned potential PET-MAD, with D3's dispersion, relaxed 32 placings of 2 pairs of endings, and has a work of separation of 4.74 J/m² for this one", "NbRuSb ends, before relaxing and in one cell of its face, in NbRuSb, NbRuSb at 2.2 Å", "V₂AlC ends, before relaxing and in one cell of its face, in V, C at 1.1 Å, V at 2.3 Å"], "other_endings": [], "bonding": "shortest distance across 2.51 Å (V–Ru, the film's atom first); contacts within 1.17 times their covalent radii and 0.7 Å of both atoms' shortest: V–Ru 12.5 per nm² at 2.51–3.30 Å, V–Nb 11.2 per nm² at 2.65–3.27 Å, V–Sb 11.2 per nm² at 2.67–3.38 Å", "structure": {"cell_A": [[4.349, 6.15, 0.0], [-8.697, 6.15, 0.0], [0.0, 0.0, 50.4]], "symbols": "Nb Ru Sb Nb Ru Sb Nb Ru Sb Nb Ru Sb Nb Ru Sb Nb Ru Sb Nb Ru Sb Nb Ru Sb Nb Ru Sb Nb Ru Sb Nb Ru Sb Nb Ru Sb Nb Ru Sb Nb Ru Sb Nb Ru Sb Nb Ru Sb Nb Ru Sb Nb Ru Sb Nb Ru Sb Nb Ru Sb Nb Ru Sb Nb Ru Sb Nb Ru Sb Nb Ru Sb Nb Ru Sb Nb Ru Sb Nb Ru Sb Nb Ru Sb Nb Ru Sb Nb Ru Sb Nb Ru Sb Nb Ru Sb Nb Ru Sb Al V C V Al V C V Al V C V Al V C V Al V C V Al V C V Al V C V Al V C V Al V C V Al V C V Al V C V Al V C V Al V C V Al V C V Al V C V Al V C V Al V C V Al V C V Al V C V Al V C V Al V C V Al V C V", "substrate_atoms": 99, "positions_from_the_learned_potential_A": [[-0.0, 6.2, 7.95], [-2.17, 7.69, 7.98], [-4.35, 9.34, 7.67], [-2.17, 9.21, 9.92], [-4.35, 4.67, 9.98], [-2.17, 6.14, 10.05], [-4.35, 6.16, 12.18], [-2.18, 7.69, 12.18], [-4.35, 3.08, 12.14], [-2.17, 9.22, 14.33], [-4.35, 10.76, 14.33], [-2.17, 6.15, 14.33], [-4.35, 6.15, 16.5], [-2.17, 7.69, 16.5], [-4.35, 9.22, 16.5], [-2.17, 9.22, 18.68], [-4.35, 10.76, 18.68], [-2.17, 6.15, 18.68], [-4.35, 6.15, 20.85], [-2.17, 7.69, 20.85], [-4.35, 9.22, 20.85], [-2.17, 9.22, 23.03], [-4.35, 10.76, 23.03], [-2.17, 6.15, 23.03], [-4.35, 6.14, 25.19], [-2.18, 7.68, 25.2], [-4.36, 9.21, 25.18], [-2.19, 9.2, 27.33], [-4.34, 10.75, 27.32], [-2.18, 6.15, 27.37], [-4.38, 6.11, 29.49], [-2.19, 7.6, 29.59], [-4.26, 9.32, 29.51], [-4.35, 6.2, 7.95], [-6.52, 7.69, 7.98], [-0.0, 3.19, 7.67], [-6.52, 9.21, 9.92], [-4.35, 10.82, 9.98], [-6.52, 6.14, 10.05], [0.0, 0.01, 12.18], [-6.52, 7.69, 12.18], [-4.35, 9.23, 12.14], [-6.52, 9.22, 14.33], [0.0, 4.61, 14.33], [-6.52, 6.15, 14.33], [0.0, 0.0, 16.5], [-6.52, 7.69, 16.5], [-0.0, 3.07, 16.5], [2.17, 3.07, 18.68], [0.0, 4.61, 18.68], [-6.52, 6.15, 18.68], [0.0, 0.0, 20.85], [-6.52, 7.69, 20.85], [0.0, 3.07, 20.85], [2.17, 3.07, 23.03], [0.0, 4.61, 23.03], [-6.52, 6.15, 23.03], [-8.69, 6.15, 25.19], [-6.52, 7.69, 25.2], [0.01, 3.06, 25.19], [-6.5, 9.23, 27.38], [0.01, 4.61, 27.32], [-6.53, 6.18, 27.38], [-0.02, 0.14, 29.44], [-6.52, 7.72, 29.59], [-0.03, 3.25, 29.57], [-0.0, 0.06, 7.95], [-2.17, 1.54, 7.98], [-4.35, 3.19, 7.67], [-2.17, 3.06, 9.92], [0.0, 4.67, 9.98], [2.17, 6.14, 10.05], [0.0, 6.16, 12.18], [-2.18, 1.54, 12.18], [-0.0, 3.08, 12.14], [-2.17, 3.07, 14.33], [-4.35, 4.61, 14.33], [2.17, 6.15, 14.33], [-0.0, 6.15, 16.5], [2.17, 7.69, 16.5], [-4.35, 3.07, 16.5], [-2.17, 3.07, 18.68], [-4.35, 4.61, 18.68], [2.17, 6.15, 18.68], [-0.0, 6.15, 20.85], [2.17, 7.69, 20.85], [0.0, 9.22, 20.85], [-2.17, 3.07, 23.03], [-4.35, 4.61, 23.03], [2.17, 6.15, 23.03], [0.0, 6.14, 25.19], [-2.17, 1.54, 25.2], [-0.0, 9.2, 25.17], [-2.18, 3.08, 27.34], [-4.37, 4.6, 27.3], [2.19, 6.17, 27.36], [0.03, 6.21, 29.46], [-2.22, 1.62, 29.55], [-4.41, 3.16, 29.5], [1.78, 7.88, 42.73], [0.07, 7.7, 40.54], [1.13, 6.41, 39.42], [1.79, 7.9, 38.3], [0.1, 7.73, 36.16], [1.79, 7.9, 34.0], [1.1, 6.39, 32.91], [0.06, 7.69, 31.75], [-2.97, 4.53, 42.73], [-4.67, 4.35, 40.54], [-3.61, 3.05, 39.42], [-2.95, 4.55, 38.3], [-4.64, 4.37, 36.16], [-2.93, 4.55, 34.01], [-3.61, 3.05, 32.89], [-4.63, 4.43, 31.83], [-0.6, 6.2, 42.73], [-2.3, 6.03, 40.54], [-1.24, 4.73, 39.42], [-0.58, 6.23, 38.3], [-2.27, 6.05, 36.16], [-0.58, 6.22, 34.0], [-1.26, 4.71, 32.88], [-2.29, 6.04, 31.78], [-5.73, 5.64, 42.73], [-7.44, 5.47, 40.54], [-2.03, 10.32, 39.42], [-5.72, 5.67, 38.3], [-7.41, 5.49, 36.16], [-5.73, 5.66, 34.03], [-2.01, 10.34, 32.86], [-7.46, 5.5, 31.74], [-3.36, 7.32, 42.73], [-5.07, 7.14, 40.54], [-4.01, 5.85, 39.42], [-3.34, 7.34, 38.3], [-5.04, 7.17, 36.16], [-3.34, 7.37, 34.02], [-3.99, 5.88, 32.95], [-5.1, 7.16, 31.85], [-0.99, 9.0, 42.73], [-2.69, 8.82, 40.54], [-1.64, 7.52, 39.42], [-0.97, 9.02, 38.3], [-2.66, 8.85, 36.16], [-0.96, 9.03, 33.99], [-1.64, 7.53, 32.91], [-2.68, 8.83, 31.8], [0.2, 0.61, 42.73], [2.84, 6.58, 40.54], [-4.8, 11.44, 39.42], [0.21, 0.64, 38.3], [2.87, 6.61, 36.16], [0.19, 0.63, 34.01], [-4.79, 11.44, 32.9], [2.79, 6.55, 31.79], [-6.13, 8.44, 42.73], [0.86, 2.11, 40.54], [-6.77, 6.97, 39.42], [-6.11, 8.46, 38.3], [0.89, 2.14, 36.16], [-6.11, 8.47, 34.03], [-6.78, 6.95, 32.94], [0.89, 2.08, 31.84], [-3.76, 10.12, 42.73], [-5.46, 9.94, 40.54], [-4.4, 8.64, 39.42], [-3.74, 10.14, 38.3], [-5.43, 9.97, 36.16], [-3.72, 10.15, 34.0], [-4.4, 8.67, 32.9], [-5.48, 9.94, 31.79], [-0.2, 3.41, 42.73], [-1.9, 3.23, 40.54], [-0.84, 1.93, 39.42], [-0.18, 3.43, 38.3], [-1.87, 3.26, 36.16], [-0.2, 3.42, 34.01], [-0.87, 1.92, 32.87], [-1.94, 3.19, 31.73], [2.17, 5.08, 42.73], [0.47, 4.91, 40.54], [1.53, 3.61, 39.42], [2.19, 5.11, 38.3], [0.5, 4.93, 36.16], [2.18, 5.1, 34.01], [1.52, 3.6, 32.9], [0.4, 4.88, 31.81]], "relaxed_positions_A": [[0.0, 6.2, 7.95], [-2.17, 7.69, 7.98], [-4.35, 9.34, 7.67], [-2.17, 9.21, 9.92], [-4.35, 4.67, 9.98], [-2.17, 6.14, 10.05], [-4.35, 6.16, 12.18], [-2.18, 7.69, 12.18], [-4.35, 3.08, 12.14], [-2.17, 9.22, 14.33], [-4.35, 10.76, 14.33], [-2.17, 6.15, 14.33], [-4.35, 6.15, 16.5], [-2.17, 7.69, 16.5], [-4.35, 9.22, 16.5], [-2.17, 9.22, 18.68], [-4.35, 10.76, 18.68], [-2.17, 6.15, 18.68], [-4.35, 6.15, 20.85], [-2.17, 7.69, 20.85], [-4.35, 9.22, 20.85], [-2.17, 9.22, 23.03], [-4.35, 10.76, 23.03], [-2.17, 6.15, 23.03], [-4.36, 6.14, 25.2], [-2.19, 7.68, 25.21], [-4.36, 9.21, 25.18], [-2.2, 9.2, 27.36], [-4.36, 10.75, 27.33], [-2.2, 6.15, 27.39], [-4.42, 6.06, 29.53], [-2.24, 7.57, 29.67], [-4.29, 9.3, 29.52], [-4.35, 6.2, 7.95], [-6.52, 7.69, 7.98], [-0.0, 3.19, 7.67], [-6.52, 9.21, 9.92], [-4.35, 10.82, 9.98], [-6.52, 6.14, 10.05], [0.0, 0.01, 12.18], [-6.52, 7.69, 12.18], [-4.35, 9.23, 12.14], [-6.52, 9.22, 14.33], [0.0, 4.61, 14.33], [-6.52, 6.15, 14.33], [0.0, 0.0, 16.5], [-6.52, 7.69, 16.5], [0.0, 3.07, 16.5], [2.17, 3.07, 18.68], [0.0, 4.61, 18.68], [-6.52, 6.15, 18.68], [0.0, 0.0, 20.85], [-6.52, 7.69, 20.85], [0.0, 3.07, 20.85], [2.17, 3.07, 23.03], [0.0, 4.61, 23.03], [-6.52, 6.15, 23.03], [-8.7, 6.15, 25.2], [-6.53, 7.69, 25.22], [-0.0, 3.06, 25.19], [-6.51, 9.23, 27.4], [-0.0, 4.61, 27.33], [-6.54, 6.17, 27.4], [-0.03, 0.14, 29.48], [-6.52, 7.7, 29.65], [-0.01, 3.25, 29.58], [0.0, 0.06, 7.95], [-2.17, 1.54, 7.98], [-4.35, 3.19, 7.67], [-2.17, 3.06, 9.92], [0.0, 4.67, 9.98], [2.17, 6.14, 10.05], [0.0, 6.16, 12.18], [-2.18, 1.54, 12.18], [0.0, 3.08, 12.14], [-2.17, 3.07, 14.33], [-4.35, 4.61, 14.33], [2.17, 6.15, 14.33], [0.0, 6.15, 16.5], [2.17, 7.69, 16.5], [-4.35, 3.07, 16.5], [-2.17, 3.07, 18.68], [-4.35, 4.61, 18.68], [2.17, 6.15, 18.68], [0.0, 6.15, 20.85], [2.17, 7.69, 20.85], [0.0, 9.22, 20.85], [-2.17, 3.07, 23.03], [-4.35, 4.61, 23.03], [2.17, 6.15, 23.03], [-0.0, 6.14, 25.2], [-2.18, 1.54, 25.2], [-0.01, 9.2, 25.18], [-2.18, 3.08, 27.37], [-4.38, 4.59, 27.32], [2.17, 6.18, 27.38], [0.02, 6.19, 29.5], [-2.19, 1.61, 29.6], [-4.43, 3.11, 29.51], [1.82, 7.9, 42.76], [0.11, 7.72, 40.56], [1.17, 6.43, 39.45], [1.83, 7.92, 38.33], [0.14, 7.75, 36.18], [1.82, 7.89, 34.03], [1.12, 6.39, 32.93], [0.09, 7.68, 31.79], [-2.93, 4.54, 42.76], [-4.63, 4.37, 40.56], [-3.57, 3.07, 39.45], [-2.91, 4.57, 38.33], [-4.6, 4.39, 36.18], [-2.92, 4.54, 34.04], [-3.58, 3.05, 32.91], [-4.61, 4.42, 31.84], [-0.56, 6.22, 42.76], [-2.26, 6.04, 40.56], [-1.2, 4.75, 39.45], [-0.54, 6.25, 38.33], [-2.23, 6.07, 36.18], [-0.56, 6.22, 34.04], [-1.23, 4.71, 32.92], [-2.28, 6.02, 31.8], [-5.7, 5.66, 42.76], [-7.4, 5.49, 40.56], [-1.99, 10.34, 39.45], [-5.68, 5.69, 38.33], [-7.37, 5.51, 36.18], [-5.69, 5.67, 34.05], [-1.98, 10.35, 32.89], [-7.42, 5.51, 31.75], [-3.32, 7.34, 42.76], [-5.03, 7.16, 40.56], [-3.97, 5.87, 39.45], [-3.31, 7.36, 38.33], [-5.0, 7.19, 36.18], [-3.31, 7.37, 34.04], [-3.98, 5.87, 32.97], [-5.07, 7.16, 31.85], [-0.95, 9.02, 42.76], [-2.65, 8.84, 40.56], [-1.6, 7.54, 39.45], [-0.93, 9.04, 38.33], [-2.62, 8.87, 36.18], [-0.94, 9.02, 34.03], [-1.62, 7.52, 32.92], [-2.64, 8.83, 31.81], [0.23, 0.63, 42.76], [2.88, 6.6, 40.56], [-4.76, 11.46, 39.45], [0.25, 0.65, 38.33], [2.91, 6.63, 36.18], [0.22, 0.63, 34.04], [-4.76, 11.44, 32.91], [2.81, 6.54, 31.8], [-6.09, 8.46, 42.76], [0.9, 2.13, 40.56], [-6.73, 6.98, 39.45], [-6.07, 8.48, 38.33], [0.93, 2.16, 36.18], [-6.08, 8.47, 34.04], [-6.76, 6.96, 32.96], [0.9, 2.07, 31.85], [-3.72, 10.14, 42.76], [-5.42, 9.96, 40.56], [-4.36, 8.66, 39.45], [-3.7, 10.16, 38.33], [-5.39, 9.98, 36.18], [-3.7, 10.16, 34.03], [-4.36, 8.67, 32.91], [-5.47, 9.95, 31.82], [-0.16, 3.43, 42.76], [-1.86, 3.25, 40.56], [-0.8, 1.95, 39.45], [-0.14, 3.45, 38.33], [-1.83, 3.28, 36.18], [-0.17, 3.41, 34.04], [-0.85, 1.91, 32.89], [-1.92, 3.19, 31.77], [2.21, 5.1, 42.76], [0.51, 4.93, 40.56], [1.57, 3.63, 39.45], [2.23, 5.13, 38.33], [0.54, 4.95, 36.18], [2.2, 5.09, 34.04], [1.54, 3.59, 32.92], [0.43, 4.89, 31.83]], "largest_force_eV_per_A": 0.076}, "notes_on_the_results": {"warnings": ["The slab of NbRuSb carries a field, by which its levels are put 0.14 eV lower at the interface than in its middle. The values are less sure for that.", "Alone, the slab of NbRuSb has states deep in its gap, as a face that isn't fully reconstructed does. Its bare levels, the dipole and the work may therefore be far from a real surface's, and so may the line-up where the crystals hardly bond."]}, "run_times": ["structure search with the learned potential PET-MAD and D3 (187 atoms): 200 s on 16 vCPUs (AMD EPYC).", "r²SCAN+rVV10 potentials and edges of a bulk crystal in our DFT code (3 atoms): 7 s on 16 vCPUs (Intel Xeon).", "HSE06 band edges of a bulk crystal in our DFT code (3 atoms): 9 s on 16 vCPUs (AMD EPYC).", "r²SCAN+rVV10 relaxation of a slab in our DFT code, 3 runs (88 to 187 atoms): 51 to 622 s each on 16 vCPUs (AMD EPYC, Intel Xeon).", "r²SCAN+rVV10 single point of a slab in our DFT code (187 atoms): 338 s on 60 vCPUs (Intel Xeon).", "r²SCAN+rVV10 single point of a slab in our DFT code, 2 runs (88 to 99 atoms): 22 to 102 s each on 16 vCPUs (AMD EPYC)."]}